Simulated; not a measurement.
{"reaction": "Mo((CH3)3CN)2(N(CH3)2)2 + BH3 → MoH((CH3)3CN)2(N(CH3)2) + BH2N(CH3)2", "what": "Exchange of ligands in the gas: N(CH3)2 on Mo changes places with H on the B of BH3.", "abbreviations": {"(CH3)3CN": "tert-butylimido, bound by N"}, "about": "One reaction of two uncharged molecules in the gas. The first is a precursor for atomic layer or chemical vapour deposition, a fragment of one or the product of its earlier exchanges, and the other a co-reactant, etchant, by-product or radical that it may meet. Such reactions run where doses overlap, and are only analogues of those on a surface. The reaction was listed by rule, so the same pair may react faster in another way, and its molecules may never have been made. Each is taken as a monomer, though some, such as BH3 and many of Al's, dimerise. Formulas show which atoms are joined, and no multiple bonds.", "method": {"program": "PySCF 2.15.1, in Gaussian basis sets with density fitting. Elements beyond Kr have scalar-relativistic core potentials, and lighter ones no relativity.", "search": "The learned potential OrbMol-v2 searched each molecule's shapes, conformers and spins. It sought the path from random guesses with the bonds half made, and by drawing the free molecules together, and followed each saddle down on both sides. Isomers of one complex are taken to interconvert freely.", "structures": "The lowest few forms of each molecule and the lowest path's saddles were relaxed in ωB97X-D3(BJ), in def2-TZVP with def2-SVP on C and H. So were that path's intermediates, and the reactants' complex and the deepest one where the potential binds them by over 34 kJ/mol, in one whole spin. That functional also gave the harmonic vibrations (by finite differences), the dipoles, the Mayer bond orders and the Hirshfeld charges, whose free atoms are spherical, spin-restricted Hartree–Fock ones.", "energies": "Single points on those structures in def2-TZVPD, with no counterpoise correction. ωB97M-V is the main method, and each molecule has the spin that is lowest in it. Open shells are unrestricted, and so is a singlet saddle, pair's complex or molecule with a partly filled d shell, where ωB97X-D3(BJ) finds that lower. Those states were tested for stability only in that functional, from which the others start. The d⁰ molecules of Cr, Ru and Os were tested too, unless a doubt says otherwise, but are taken as open shells only where all four functionals prefer that by 8 kJ/mol or more, since exact exchange favours it. Other singlet molecules are restricted and untested. r²SCAN has no exact exchange, and usually puts barriers too low. Spin–orbit coupling is left out, but for the levels of free O, OH and halogen atoms, which are from separate first-order PBE0 runs in our DFT code.", "thermal_terms": "Ideal gases at 1 bar, of rigid rotors with unscaled harmonic vibrations, each in one conformer. The entropy of modes under about 100 cm⁻¹ is damped by Grimme's formula. All the methods share these terms.", "rates": "Transition-state theory from the free reactants over each saddle, with Eckart's tunnelling. That is in series with their meeting, as hard spheres 5 Å across, and with the products' parting, by detailed balance with such a meeting (or for a single product, with its falling apart at kT/h). They're forward rates, in the limit of high pressure, with any complex in a steady state. An error of 10 kJ/mol changes one eightfold at 300 °C. The shared entropies' error can be tenfold too, and isn't in the spread."}, "known_errors": ["Against measurements on small molecules, ωB97M-V missed three of our five marks. Its reaction enthalpies are off by 7 kJ/mol on average (8%) in 27 cases with no transition metal, which passed, and by 20 (24%) in 14 with one, which missed. Its 16 rates of abstraction are off threefold on average, which passed. Its 12 other rates are off twentyfold, and their changes between like cases by 106%, which missed. The worst are its only two of transition metals: Ti(NMe2)4 with NH3 is ten million times too slow, for no known reason, and Fe(CO)4 with H2, which changes spin, 20,000 times too fast. Its 20 activation energies are off by 7 kJ/mol (42%), which missed. In that order CCSD(T), which lacks that Ti case, is off by 6%, 16%, elevenfold, eightfold and 21%. Four more cases have no calculated rate. Nearly all the rates are of silanes and germanes, and none is of Mo, W, Ru, Rh or Ir, nor of an exchange between centres, a silylation, an addition to an oxo or a transfer of O.", "In 47 random cases with a rate, most of them small, a separate search from other random starts gave one over ten times higher in 1 (2%), by 300,000 times, and over ten times lower in 2.", "DFT refines only the potential's lowest saddle for a stage, unless that fails. "], "molecules": {"Mo((CH3)3CN)2(N(CH3)2)2": {"spin": "singlet", "reacting_bonds": ["Mo–N 1.96 Å, order 0.81"], "charges_e": ["Mo +0.76"], "dipole_D": 0.44, "symmetry_number": 2}, "BH3": {"spin": "singlet", "reacting_bonds": ["B–H 1.20 Å, order 0.98"], "charges_e": ["B +0.18"], "dipole_D": 0.0, "symmetry_number": 6}, "MoH((CH3)3CN)2(N(CH3)2)": {"spin": "singlet", "reacting_bonds": ["Mo–H 1.72 Å, order 0.90"], "charges_e": ["Mo +0.65"], "dipole_D": 2.24, "symmetry_number": 1}, "BH2N(CH3)2": {"spin": "singlet", "reacting_bonds": ["B–N 1.39 Å, order 1.45"], "charges_e": ["B +0.10"], "dipole_D": 2.03, "symmetry_number": 2}}, "reaction_enthalpy_at_298_K_kJ_mol": {"ωB97M-V": -119.6, "PW6B95-D3(BJ)": -115.8, "PBE0-D3(BJ)": -112.6, "r²SCAN-D4": -108.8, "range": "10.8 kJ/mol, 9% of their mean size", "signs": "agree"}, "of_which_zero_point_kJ_mol": 12.5, "reaction_entropy_at_298_K_J_mol_K": 9.5, "ωB97M-V_reaction_free_energy_at_1_bar_kJ_mol": {"100 °C": -124.1, "200 °C": -126.2, "300 °C": -128.4, "400 °C": -130.8}, "paths": [{"whole_spin": "singlet", "tries": 124, "path": "The lowest found. A lower one may exist.", "stages": [{"no_barrier": "On the potential the free reactants can fall together into an intermediate with both the old and the new bonds with no barrier. ωB97X-D3(BJ) single points at 18 places on that approach, from +7 to -184 kJ/mol over those molecules in their lowest spins, show none over 4 kJ/mol, though one between two of them wouldn't show, and that functional and basis tend to bind more than ωB97M-V does."}, {"saddle_between": "an intermediate with both the old and the new bonds and the products' complex, by descents on the potential, whose saddle is like this one", "imaginary_mode_cm-1": "117i", "enthalpy_over_the_free_reactants_at_298_K_kJ_mol": {"ωB97M-V": -112.5, "PW6B95-D3(BJ)": -113.2, "PBE0-D3(BJ)": -113.0, "r²SCAN-D4": -106.6, "range": "6.6 kJ/mol, 6% of their mean size", "signs": "agree"}, "of_which_zero_point_kJ_mol": 16.3, "entropy_at_298_K_J_mol_K": -180.2, "parting": ["Mo–N 2.99 Å, order 0.05", "B–H 1.92 Å, order 0.15"], "forming": ["Mo–H 1.73 Å, order 0.81", "B–N 1.42 Å, order 1.23"], "other_bonds_between_the_two": ["Mo–B 3.02 Å, order 0.13"], "charge_on_the_first_reactants_atoms_e": 0.18, "structure_Å": "Mo 0.00 0.00 0.00; C 2.66 -0.02 -2.86; H 1.80 0.26 -3.49; H 2.61 -1.10 -2.65; H 3.59 0.19 -3.42; C 2.63 0.78 -1.55; C 2.68 2.29 -1.85; H 2.64 2.87 -0.91; H 3.60 2.56 -2.38; H 1.82 2.58 -2.47; C 3.81 0.39 -0.64; H 3.80 -0.69 -0.45; H 4.76 0.65 -1.12; H 3.74 0.91 0.32; N 1.39 0.49 -0.87; C 1.74 -3.18 -0.25; H 2.37 -4.06 -0.06; H 0.95 -3.46 -0.96; H 2.35 -2.39 -0.71; C 1.11 -2.67 1.05; C 0.24 -3.76 1.69; H 0.86 -4.63 1.96; H -0.24 -3.38 2.60; H -0.54 -4.09 0.99; C 2.20 -2.21 2.03; H 1.74 -1.83 2.96; H 2.87 -3.04 2.29; H 2.79 -1.40 1.59; N 0.25 -1.53 0.76; C -0.15 2.79 0.92; H 0.81 3.16 1.35; H -0.09 2.89 -0.17; H -0.96 3.45 1.28; N -0.41 1.41 1.30; C -0.46 1.24 2.74; H -0.67 0.19 2.99; H 0.50 1.52 3.22; H -1.25 1.87 3.19; C -2.91 -1.56 1.46; H -3.94 -1.79 1.80; H -2.46 -2.47 1.05; H -2.32 -1.26 2.35; N -2.91 -0.51 0.46; C -3.48 0.74 0.94; H -4.55 0.62 1.18; H -3.38 1.52 0.16; H -2.96 1.09 1.84; B -2.77 -0.78 -0.92; H -0.97 -0.31 -1.40; H -2.58 -1.91 -1.27; H -3.10 0.06 -1.71"}], "lowest_complexes_found": [{"what": "the products' complex", "enthalpy_over_the_free_reactants_at_298_K_kJ_mol": {"ωB97M-V": -224.8, "PW6B95-D3(BJ)": -209.3, "PBE0-D3(BJ)": -216.0, "r²SCAN-D4": -201.0, "range": "23.8 kJ/mol, 11% of their mean size", "signs": "agree"}, "entropy_at_298_K_J_mol_K": -204.8, "parting": ["Mo–N 2.22 Å, order 0.52", "B–H 3.75 Å, order 0.00"], "forming": ["Mo–H 1.71 Å, order 0.84", "B–N 1.58 Å, order 0.75"], "other_bonds_between_the_two": ["N–B 1.59 Å, order 0.73"], "charge_on_the_first_reactants_atoms_e": 0.32}, {"what": "the reactants' complex", "enthalpy_over_the_free_reactants_at_298_K_kJ_mol": {"ωB97M-V": -169.8, "PW6B95-D3(BJ)": -176.7, "PBE0-D3(BJ)": -181.1, "r²SCAN-D4": -175.1, "range": "11.3 kJ/mol, 6% of their mean size", "signs": "agree"}, "entropy_at_298_K_J_mol_K": -185.7, "parting": ["Mo–N 2.16 Å, order 0.38", "B–H 1.24 Å, order 0.82"], "forming": ["Mo–H 2.29 Å, order 0.14", "B–N 1.56 Å, order 0.84"], "other_bonds_between_the_two": ["Mo–B 2.41 Å, order 0.26", "Mo–H 2.31 Å, order 0.13"], "charge_on_the_first_reactants_atoms_e": 0.28}, {"what": "an intermediate with both the old and the new bonds", "enthalpy_over_the_free_reactants_at_298_K_kJ_mol": {"ωB97M-V": -163.7, "PW6B95-D3(BJ)": -168.7, "PBE0-D3(BJ)": -175.8, "r²SCAN-D4": -169.7, "range": "12.1 kJ/mol, 7% of their mean size", "signs": "agree"}, "entropy_at_298_K_J_mol_K": -175.6, "parting": ["Mo–N 2.15 Å, order 0.44", "B–H 1.29 Å, order 0.67"], "forming": ["Mo–H 1.94 Å, order 0.28", "B–N 1.56 Å, order 0.74"], "other_bonds_between_the_two": ["Mo–B 2.55 Å, order 0.16"], "charge_on_the_first_reactants_atoms_e": 0.29}]}], "rates": {"°C": [100, 200, 300, 400], "log10_rate_constant_cm3_per_molecule_and_s": {"ωB97M-V": [-9.2, -9.2, -9.1, -9.1], "PW6B95-D3(BJ)": [-9.2, -9.2, -9.1, -9.1], "PBE0-D3(BJ)": [-9.2, -9.2, -9.1, -9.1], "r²SCAN-D4": [-9.2, -9.2, -9.1, -9.1], "range": [0.0, 0.0, 0.0, 0.0]}, "ωB97M-V_log10_chance_per_collision": [0.0, 0.0, 0.0, 0.0], "ωB97M-V_limited_at_300_°C_by": "the reactants' meeting, so this is only a ceiling, and the need to line up can make the real rate far lower", "ωB97M-V_tunnelling_factor_at_the_highest_saddle": [1.0, 1.0, 1.0, 1.0]}, "doubts": ["Some of these results are doubtful; see the notes after them."], "notes_on_the_results": {"doubts": ["Its highest saddle lies below the free reactants in electronic energy, where transition-state theory overstates the rate."]}, "run_times": ["search over shapes, conformers and spins, with the learned potential OrbMol-v2, 2 runs (39 to 47 atoms): 222 to 395 s each on 16 vCPUs (AMD EPYC).", "ωB97X-D3(BJ) relaxations and vibrations, and single points in four functionals, in PySCF (47 atoms): 9,578 s on 32 vCPUs (Intel Xeon).", "search over shapes, conformers and spins, with the learned potential OrbMol-v2, 2 runs (4 to 12 atoms): 12 to 28 s each on 4 vCPUs (AMD EPYC).", "ωB97X-D3(BJ) relaxations and vibrations, and single points in four functionals, in PySCF, 2 runs (4 to 12 atoms): 14 to 255 s each on 4 vCPUs (AMD EPYC).", "ωB97X-D3(BJ) relaxations and vibrations, and single points in four functionals, in PySCF (39 atoms): 6,853 s on 16 vCPUs (Intel Xeon).", "search for a reaction's path, with the learned potential OrbMol-v2 (51 atoms): 3,785 s on 16 vCPUs (AMD EPYC).", "ωB97X-D3(BJ) single points along a path, in PySCF (51 atoms): 1,477 s on 32 vCPUs (AMD EPYC).", "ωB97X-D3(BJ) saddle search and vibrations, and single points in four functionals, in PySCF (51 atoms): 15,952 s on 32 vCPUs (AMD EPYC).", "ωB97X-D3(BJ) relaxation of a complex, its vibrations, and single points in four functionals, in PySCF, 3 runs (51 atoms): 13,604 to 14,893 s each on 32 vCPUs (AMD EPYC)."]}